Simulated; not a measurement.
{"material": "amorphous Si₉₁Al₉ oxide", "family": "silicate, aluminate and oxynitride glasses", "design": {"Al": 9, "Mg": 0, "Sr": 0, "La": 0, "Y": 0, "Sc": 0, "Ta": 0, "Ti": 0, "nitrogen": 0}, "nominal_atomic_percent": {"Si": 30.8, "Al": 3.05, "O": 66.16}, "method": "One small cell of this glass, which a learned potential quenched from the melt. r²SCAN in the DFT code relaxed the atoms without spin, in a cell whose volume the potential had set, and HSE06 was run on the result. A gap lies between a cell's highest filled and lowest empty levels at Γ, so tail and defect states count. The formation energy is from the elements' crystals and O₂ and N₂ molecules, with no correction. The quench is many orders of magnitude faster than any real melt's, and the glass has no hydrogen or pores, so a deposited film may be denser or lighter. This composition may crystallise or unmix when it is really melted.", "check_against_measurements": "None of these values has been checked against measurements.", "atoms_in_the_cell": {"Al": 2, "O": 53, "Si": 25}, "shows_crystalline_order": false, "formation_energy_ev_per_atom": -2.931, "r2scan_gap_ev": 5.194, "hse06_gap_ev": 6.329, "relaxation": {"converged": true, "steps": 8, "energy_change_ev": -0.099, "largest_force_left_ev_per_angstrom": 0.034}, "structure_from_the_learned_potential": {"cubic_cell_side_angstrom": 10.661, "positions_angstrom": {"Al": [[3.741, 9.96, 10.084], [0.28, 5.865, 7.95]], "O": [[5.235, 3.029, 7.895], [4.911, 8.977, 9.295], [2.63, 1.648, 1.85], [1.149, 0.408, 6.728], [7.314, 4.671, 2.819], [5.034, 0.974, 2.448], [3.905, 2.979, 3.777], [2.981, 4.661, 0.084], [2.944, 9.3, 0.849], [9.697, 3.91, 2.204], [3.01, 9.366, 6.082], [2.27, 9.713, 8.751], [6.984, 0.334, 0.766], [7.669, 4.891, 0.511], [7.202, 0.826, 4.61], [1.041, 2.774, 0.203], [2.854, 5.153, 4.885], [3.724, 0.803, 7.573], [2.783, 2.771, 8.951], [0.193, 1.739, 2.648], [9.132, 2.552, 4.461], [9.069, 9.403, 1.229], [0.864, 6.365, 3.761], [4.833, 6.598, 10.236], [0.539, 5.435, 6.275], [6.96, 5.06, 7.503], [9.506, 6.428, 1.891], [5.3, 4.302, 5.599], [9.315, 7.806, 3.99], [3.138, 2.988, 6.317], [3.059, 0.515, 4.173], [2.964, 6.79, 1.562], [6.08, 2.803, 0.954], [9.293, 5.947, 8.529], [7.497, 9.083, 5.38], [10.074, 9.18, 5.923], [7.03, 9.431, 2.845], [5.028, 5.111, 1.624], [6.727, 8.336, 0.465], [3.0, 8.628, 3.489], [0.752, 3.796, 4.198], [7.345, 2.743, 6.378], [0.65, 0.16, 0.754], [0.994, 7.48, 8.033], [6.943, 7.329, 8.699], [9.175, 0.91, 6.522], [4.533, 0.801, 10.499], [5.154, 9.704, 4.641], [8.399, 7.006, 6.416], [0.709, 8.397, 2.178], [0.428, 8.467, 10.381], [10.304, 9.869, 8.39], [1.011, 4.732, 9.023]], "Si": [[8.215, 1.742, 5.49], [6.695, 9.97, 4.323], [2.557, 10.416, 7.22], [3.929, 5.807, 0.668], [1.913, 3.775, 9.887], [5.869, 7.811, 9.814], [10.4, 7.191, 3.006], [3.653, 1.559, 3.076], [8.835, 8.223, 5.48], [8.629, 5.046, 1.85], [5.622, 1.234, 0.932], [7.916, 6.332, 7.841], [7.437, 9.532, 1.295], [10.256, 3.01, 3.423], [0.8, 8.797, 8.863], [3.734, 2.434, 7.72], [10.63, 9.39, 0.936], [6.41, 4.305, 1.456], [2.559, 8.274, 1.993], [1.12, 1.621, 1.323], [1.221, 5.201, 4.87], [3.807, 3.873, 5.121], [6.234, 3.805, 6.844], [3.562, 9.692, 4.583], [10.292, 10.473, 6.868]]}}, "structure_relaxed_by_dft": {"cubic_cell_side_angstrom": 10.661, "positions_angstrom": {"Al": [[3.748, 9.928, 10.089], [0.277, 5.862, 7.929]], "O": [[5.25, 3.029, 7.888], [4.948, 8.964, 9.335], [2.625, 1.709, 1.88], [1.154, 0.408, 6.699], [7.314, 4.594, 2.806], [5.023, 0.982, 2.445], [3.916, 2.976, 3.818], [2.981, 4.665, 0.08], [2.968, 9.266, 0.873], [9.75, 4.013, 2.217], [3.026, 9.362, 6.085], [2.275, 9.725, 8.729], [6.947, 0.307, 0.754], [7.643, 4.891, 0.506], [7.169, 0.817, 4.614], [1.031, 2.796, 0.189], [2.841, 5.166, 4.866], [3.728, 0.823, 7.525], [2.818, 2.743, 8.985], [0.145, 1.769, 2.609], [9.075, 2.563, 4.396], [9.087, 9.457, 1.215], [0.83, 6.287, 3.673], [4.858, 6.592, 10.29], [0.507, 5.498, 6.226], [6.961, 5.062, 7.515], [9.399, 6.481, 1.882], [5.29, 4.331, 5.609], [9.343, 7.773, 4.037], [3.127, 3.056, 6.357], [3.08, 0.497, 4.173], [2.975, 6.755, 1.6], [6.07, 2.783, 0.917], [9.302, 5.9, 8.549], [7.512, 9.082, 5.397], [10.076, 9.18, 5.95], [7.076, 9.428, 2.851], [5.022, 5.066, 1.654], [6.764, 8.305, 0.494], [2.978, 8.604, 3.511], [0.748, 3.748, 4.249], [7.338, 2.767, 6.347], [0.697, 0.176, 0.777], [0.955, 7.502, 8.023], [6.978, 7.309, 8.743], [9.18, 0.931, 6.474], [4.495, 0.783, 10.512], [5.162, 9.654, 4.606], [8.426, 7.014, 6.464], [0.703, 8.375, 2.161], [0.431, 8.496, 10.364], [10.303, 9.914, 8.38], [1.068, 4.72, 8.957]], "Si": [[8.189, 1.753, 5.461], [6.71, 9.953, 4.325], [2.562, 10.434, 7.2], [3.942, 5.785, 0.692], [1.93, 3.778, 9.869], [5.898, 7.786, 9.846], [10.363, 7.165, 2.988], [3.659, 1.564, 3.098], [8.847, 8.218, 5.515], [8.593, 5.056, 1.842], [5.603, 1.223, 0.925], [7.932, 6.312, 7.87], [7.445, 9.529, 1.292], [10.237, 3.041, 3.412], [0.777, 8.823, 8.833], [3.746, 2.452, 7.725], [10.647, 9.414, 0.928], [6.401, 4.269, 1.452], [2.555, 8.241, 2.006], [1.121, 1.661, 1.328], [1.21, 5.189, 4.852], [3.802, 3.9, 5.143], [6.23, 3.822, 6.841], [3.571, 9.672, 4.585], [10.29, 10.497, 6.853]]}}, "run_times": ["a learned potential's quench at 7 K/ps in LAMMPS, 4 melts to a run, 4 runs (399 atoms): 4,664 to 4,753 s each on 4 vCPUs (AMD EPYC).", "a learned potential's quench of 6 small cells in LAMMPS (80 atoms): 244 s on 4 vCPUs (AMD EPYC).", "r²SCAN relaxation, 6 runs (80 to 82 atoms): 20 to 65 s each on 16 vCPUs (AMD EPYC, Intel Xeon).", "r²SCAN single point, 6 runs (80 to 82 atoms): 7 to 20 s each on 16 vCPUs (AMD EPYC, Intel Xeon).", "HSE06 single point, 6 runs (80 to 82 atoms): 13 to 41 s each on 16 vCPUs (AMD EPYC, Intel Xeon)."]}